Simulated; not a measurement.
{"property": "how strain changes a point defect's energies", "host": "zinc-blende GaAs", "formula": "GaAs", "defect": "B on a site of Ga paired with Ga on a site of As", "symbol": "B_Ga–Ga_As", "method": "Plane-wave PAW DFT, in a supercell of 256 sites with one k-point away from Γ, Gaussian smearing of 0.01 eV and no symmetry, at 0 K and without vibrations, dispersion or spin–orbit coupling. Each charge starts from its own lowest site, structure and spin, which a search of many sites, rebonded shapes and random moves had found in r²SCAN and HSE06, without strain and with an older build. Other low shapes or spins were tried again here, and any that came lower was taken. HSE06 relaxed the atoms to 0.005 eV/Å without strain, and to 0.01 at each strain of the series. DD-r²SCAN and r²SCAN each moved the atoms again, without strain. Each method has its own lattice and elastic constants, and its cutoff's middle is 390 eV in HSE06, 450 eV in DD-r²SCAN and 450 eV in r²SCAN. DD-r²SCAN is a dielectric-dependent global hybrid on r²SCAN, whose 8.6% of exact exchange is the inverse of r²SCAN's optical permittivity. G₀W₀ gives only the slope of the host's gap, on r²SCAN's orbitals and lattice and among 6×6×6 k-points, and warned that its gap or screening isn't converged. Each relaxed cell was searched for lower electronic states, with an open shell's net spin held. A strained one starts from the unstrained structure and magnetic order, so another form may come lower under strain. Dipoles come from the stress less the perfect supercell's, averaged over the defect's own symmetry. Charged formation energies have Kumagai and Oba's correction, with r²SCAN's static permittivity and its slope in the strain. Their dipoles take the band edge's own slope, in place of the program's estimated offset.", "known_error": "Against measurements, and as a share of their mean size, HSE06 missed the volumes of 12 dopants in Si, Ge, GaAs and diamond by 20% on average, the pressure shifts of 16 levels in Si, Ge, GaAs and InP by 19%, and the traceless dipoles of 6 defects in Si and diamond by 26%, with every clear sign right. Most of those levels' shifts are largely the band's own. No other host was checked, and so no oxide or nitride.", "definitions": "Strain and stress are positive in tension. The conventional cell's a lies along x and its b in the plane of x and y, and tensors are listed as xx, yy, zz, yz, xz and xy. The elastic dipole is minus the formation energy's slope in the strain, with the atoms' chemical potentials fixed. The relaxation volume is that energy's slope in the pressure, where 1 Å³ is 6.24 meV/GPa. It's the crystal's change of volume at a fixed number of sites. An atom's listed neighbours are only its nearest, and may leave out bonds that are over about a tenth longer. A charged defect's values depend on where its electrons go, and have the Fermi level tied to the valence band's top unless they name the conduction band. Where a strain splits either edge, dipoles and slopes take its mean, while the series takes the highest valence state and the lowest conduction one. Under biaxial strain the crystal is a film on the named plane with a free face, and under uniaxial stress a bar along the named direction with free sides, both by linear elasticity. Slopes are for the printed orientation under each equivalent plane or direction. The series takes at each sign the one that lowers the energy most, as if the defect could turn. Each charge is oriented and turned by itself, so the difference of two charges' printed slopes needn't be a level's.", "notes": ["At the charge 0: Another spin lay close in the search, so the spin is uncertain.", "By the search it can also take the charge -2, at which it wasn't strained.", "At a biaxial strain of -2% in HSE06, the charge +1 may have changed its form, as an atom moved 0.48 Å and its energy is 18 meV higher than the stresses account for.", "At a biaxial strain of -2% in HSE06, the charge 0 may have changed its form, as an atom moved 0.60 Å and its energy is 44 meV lower than the stresses account for."], "host_crystal": {"space_group": "F-43m", "a_b_c_Å": {"HSE06": [5.684, 5.684, 5.684], "DD-r²SCAN": [5.658, 5.658, 5.658], "r²SCAN": [5.668, 5.668, 5.668]}, "volume_per_atom_Å3": {"HSE06": 22.95, "DD-r²SCAN": 22.64, "r²SCAN": 22.76}, "bulk_modulus_GPa": {"HSE06": 72, "DD-r²SCAN": 75, "r²SCAN": 72}, "elastic_constants_in_HSE06_GPa": {"C11": 117, "C12": 50, "C44": 60}, "band_gap_eV": {"HSE06": 1.28, "DD-r²SCAN": 1.4, "r²SCAN": 0.96}, "gap_under_pressure_meV_per_GPa": {"HSE06": 117.0, "DD-r²SCAN": 113.9, "r²SCAN": 110.7, "G₀W₀": 123.9}, "dipole_to_add_per_unit_charge_for_the_conduction_band_in_HSE06_eV": [8.4, 8.4, 8.4, 0.0, 0.0, 0.0]}, "states": [{"charge": 1, "net_spin_μB": 1, "structure_in_HSE06": {"point_group_within_0.04_Å": "m", "in_words": "One B has 1 Ga at 2.09 Å and 3 As at 2.14 to 2.17 Å, and lies 0.17 Å from a site of Ga, which in the perfect crystal has 4 neighbours at a mean 2.46 Å. One Ga has 1 B at 2.09 Å and 2 Ga at 2.58 Å, and lies 0.63 Å from a site of As, which in the perfect crystal has 4 neighbours at a mean 2.46 Å. The host's other largest moves are Ga by 0.42 Å. The largest moments, in μB, are 0.22 on Ga, 0.14 on Ga and 0.13 on Ga.", "nearest_atoms_Å": ["B 0.54 0.71 0.54", "Ga -0.54 -0.71 -0.54", "As 1.75 1.90 -0.76", "As -0.76 1.90 1.75", "As 1.75 -0.61 1.75", "Ga 0.40 -2.22 -2.41", "Ga -2.41 -2.22 0.40", "Ga -2.66 0.81 -2.66"]}, "Bader_charges_and_volumes_in_HSE06": "B -0.03 e and 11.7 Å³; Ga +0.27 e and 23.9 Å³; the perfect host's As -0.82 e and 29.4 Å³; the perfect host's Ga +0.82 e and 16.5 Å³", "elastic_dipole_eV": {"HSE06": [-4.4, -5.1, -4.4, 3.0, 2.8, 3.0], "DD-r²SCAN": [-4.9, -5.5, -4.9, 3.3, 2.5, 3.3], "r²SCAN": [-5.8, -6.9, -5.8, 4.1, 1.8, 4.1]}, "relaxation_volume_Å3": {"HSE06": -10.3, "DD-r²SCAN": -10.9, "r²SCAN": -13.7}, "relaxation_volume_with_the_Fermi_level_at_the_conduction_band_Å3": {"HSE06": 8.5, "DD-r²SCAN": 7.4, "r²SCAN": 4.1}, "slopes_of_the_formation_energy": {"meV_per_%_of_biaxial_strain": {"(0 0 1), (1 0 0)": {"HSE06": 57, "DD-r²SCAN": 62, "r²SCAN": 78}, "(0 1 0)": {"HSE06": 45, "DD-r²SCAN": 51, "r²SCAN": 57}}, "meV_per_%_of_strain_under_uniaxial_stress": {"[1 1 0], [0 1 1]": {"HSE06": -3, "DD-r²SCAN": -3, "r²SCAN": -3}, "[1 -1 0], [0 1 -1]": {"HSE06": 59, "DD-r²SCAN": 64, "r²SCAN": 79}, "[1 0 -1]": {"HSE06": 51, "DD-r²SCAN": 50, "r²SCAN": 47}, "[1 0 1]": {"HSE06": -7, "DD-r²SCAN": 0, "r²SCAN": 9}}}}, {"charge": 0, "net_spin_μB": 0, "structure_in_HSE06": {"point_group_within_0.04_Å": "m", "in_words": "One B has 1 Ga at 2.10 Å and 3 As at 2.14 to 2.17 Å, and lies on a site of Ga, which in the perfect crystal has 4 neighbours at a mean 2.46 Å. One Ga has 1 B at 2.10 Å and 2 Ga at 2.46 Å, and lies 0.58 Å from a site of As, which in the perfect crystal has 4 neighbours at a mean 2.46 Å. The host's other largest moves are Ga by 0.39 Å.", "nearest_atoms_Å": ["B 0.55 0.71 0.55", "Ga -0.55 -0.71 -0.55", "As 1.77 1.90 -0.74", "As -0.74 1.90 1.77", "As 1.76 -0.61 1.76", "Ga 0.42 -2.06 -2.36", "Ga -2.36 -2.06 0.42", "Ga -2.62 0.79 -2.62"]}, "Bader_charges_and_volumes_in_HSE06": "B -0.01 e and 11.6 Å³; Ga +0.28 e and 22.4 Å³", "elastic_dipole_eV": {"HSE06": [-4.8, -7.9, -4.8, 2.7, -0.2, 2.7], "DD-r²SCAN": [-5.1, -8.2, -5.1, 3.0, -0.5, 3.0], "r²SCAN": [-5.7, -9.3, -5.7, 3.7, -0.9, 3.7]}, "relaxation_volume_Å3": {"HSE06": -12.9, "DD-r²SCAN": -13.1, "r²SCAN": -15.3}, "slopes_of_the_formation_energy": {"meV_per_%_of_biaxial_strain": {"(0 0 1), (1 0 0)": {"HSE06": 86, "DD-r²SCAN": 90, "r²SCAN": 102}, "(0 1 0)": {"HSE06": 29, "DD-r²SCAN": 31, "r²SCAN": 35}}, "meV_per_%_of_strain_under_uniaxial_stress": {"[1 1 0], [0 1 1]": {"HSE06": 14, "DD-r²SCAN": 13, "r²SCAN": 13}, "[1 -1 0], [0 1 -1]": {"HSE06": 70, "DD-r²SCAN": 75, "r²SCAN": 87}, "[1 0 -1]": {"HSE06": 12, "DD-r²SCAN": 10, "r²SCAN": 8}, "[1 0 1]": {"HSE06": 16, "DD-r²SCAN": 21, "r²SCAN": 26}}}}, {"charge": -1, "net_spin_μB": 1, "structure_in_HSE06": {"point_group_within_0.04_Å": "m", "in_words": "One B has 1 Ga at 2.12 Å and 3 As at 2.15 to 2.16 Å, and lies on a site of Ga, which in the perfect crystal has 4 neighbours at a mean 2.46 Å. One Ga has 1 B at 2.12 Å, 2 Ga at 2.46 Å and 1 Ga at 2.63 Å, and lies 0.45 Å from a site of As, which in the perfect crystal has 4 neighbours at a mean 2.46 Å. The largest moments, in μB, are 0.22 on Ga and 0.21 on Ga.", "nearest_atoms_Å": ["Ga 0.64 0.60 -0.60", "B -0.64 -0.60 0.60", "As -1.85 -1.83 -0.68", "As -1.85 0.68 1.83", "As 0.65 -1.82 1.82", "Ga 2.10 2.26 0.47", "Ga 2.10 -0.47 -2.27", "Ga -0.51 2.27 -2.27"]}, "Bader_charges_and_volumes_in_HSE06": "B +0.01 e and 11.5 Å³; Ga +0.21 e and 20.9 Å³", "elastic_dipole_eV": {"HSE06": [-9.5, -7.3, -7.3, 0.6, -2.2, 2.2], "DD-r²SCAN": [-9.6, -7.4, -7.4, 0.7, -2.2, 2.2], "r²SCAN": [-9.6, -7.3, -7.3, 0.7, -2.2, 2.2]}, "relaxation_volume_Å3": {"HSE06": -17.9, "DD-r²SCAN": -17.4, "r²SCAN": -17.9}, "relaxation_volume_with_the_Fermi_level_at_the_conduction_band_Å3": {"HSE06": -36.6, "DD-r²SCAN": -35.6, "r²SCAN": -35.6}, "slopes_of_the_formation_energy": {"meV_per_%_of_biaxial_strain": {"(0 0 1), (0 1 0)": {"HSE06": 106, "DD-r²SCAN": 107, "r²SCAN": 106}, "(1 0 0)": {"HSE06": 65, "DD-r²SCAN": 66, "r²SCAN": 65}}, "meV_per_%_of_strain_under_uniaxial_stress": {"[1 1 0], [1 0 -1]": {"HSE06": 29, "DD-r²SCAN": 30, "r²SCAN": 30}, "[1 -1 0], [1 0 1]": {"HSE06": 75, "DD-r²SCAN": 75, "r²SCAN": 75}, "[0 1 1]": {"HSE06": 26, "DD-r²SCAN": 25, "r²SCAN": 25}, "[0 1 -1]": {"HSE06": 38, "DD-r²SCAN": 40, "r²SCAN": 39}}}}], "levels": [{"transition": "(+1/0)", "above_the_valence_band_eV": {"HSE06": 0.2, "DD-r²SCAN": 0.19, "r²SCAN": 0.04}, "growth_of_its_distance_from_the_valence_band_meV_per_GPa": {"HSE06": -16, "DD-r²SCAN": -14, "r²SCAN": -10}, "growth_of_its_distance_from_the_conduction_band_meV_per_GPa": {"HSE06": 133, "DD-r²SCAN": 128, "r²SCAN": 121}}, {"transition": "(0/-1)", "above_the_valence_band_eV": {"HSE06": 0.56, "DD-r²SCAN": 0.46, "r²SCAN": 0.27}, "growth_of_its_distance_from_the_valence_band_meV_per_GPa": {"HSE06": -31, "DD-r²SCAN": -27, "r²SCAN": -16}, "growth_of_its_distance_from_the_conduction_band_meV_per_GPa": {"HSE06": 148, "DD-r²SCAN": 141, "r²SCAN": 127}}], "agreement_of_the_methods": "Each of the defect's volumes and slopes has 3 methods. Of the 26 that aren't close to zero, they differ on the sign of 1 (the uniaxial slope for the charge +1 on [1 0 1]), and their range is a median 16% of the largest size. They agree on the order of the charges' volumes.", "series_in_HSE06": {"hydrostatic_pressure": {"volume_change_%": [-1.5, 0.0, 1.5], "pressure_GPa": [1.12, 0.0, -1.04], "band_gap_eV": [1.413, 1.285, 1.158], "charge_+1": {"change_in_formation_energy_meV": [-76, 0, 66], "the_same_at_the_conduction_band_meV": [53, 0, -61], "mean_distance_from_B_to_its_1_nearest_Ga_Å": [2.084, 2.092, 2.099], "mean_distance_from_Ga_to_its_1_nearest_B_Å": [2.084, 2.092, 2.099]}, "charge_0": {"change_in_formation_energy_meV": [-93, 0, 82], "mean_distance_from_B_to_its_1_nearest_Ga_Å": [2.095, 2.102, 2.109], "mean_distance_from_Ga_to_its_1_nearest_B_Å": [2.095, 2.102, 2.109]}, "charge_-1": {"change_in_formation_energy_meV": [-125, 0, 115], "mean_distance_from_B_to_its_1_nearest_Ga_Å": [2.109, 2.119, 2.128], "mean_distance_from_Ga_to_its_1_nearest_B_Å": [2.109, 2.119, 2.128]}, "(+1/0)_above_the_valence_band_eV": [0.186, 0.203, 0.219], "(0/-1)_above_the_valence_band_eV": [0.531, 0.563, 0.596]}, "biaxial_strain_on_(0 0 1)_unless_another_is_named": {"strain_%": [-2.0, -1.0, 0.0, 1.0, 2.0], "stress_GPa": [-2.67, -1.29, 0.0, 1.2, 2.32], "volume_change_per_unit_strain": 1.15, "band_gap_eV": [1.392, 1.342, 1.285, 1.114, 0.947], "rise_of_the_valence_top_beyond_its_mean_slope_meV": [82, 39, 0, 72, 141], "what_spin–orbit_coupling_would_add_to_that_rise_meV": [1, 1, 0, -29, -48], "charge_+1": {"plane": ["(0 0 1)", "(0 0 1)", null, "(0 1 0)", "(0 1 0)"], "change_in_formation_energy_meV": [-112, -33, 0, 107, 192], "the_same_at_the_conduction_band_meV": [-5, 24, 0, -64, -146], "mean_distance_from_B_to_its_1_nearest_Ga_Å": [2.094, 2.086, 2.092, 2.097, 2.102], "mean_distance_from_Ga_to_its_1_nearest_B_Å": [2.094, 2.086, 2.092, 2.097, 2.102]}, "charge_0": {"plane": ["(0 0 1)", "(0 0 1)", null, "(0 1 0)", "(0 1 0)"], "change_in_formation_energy_meV": [-326, -105, 0, 22, 34], "mean_distance_from_B_to_its_1_nearest_Ga_Å": [2.091, 2.097, 2.102, 2.107, 2.113], "mean_distance_from_Ga_to_its_1_nearest_B_Å": [2.091, 2.097, 2.102, 2.107, 2.113]}, "charge_-1": {"plane": ["(0 0 1)", "(0 0 1)", null, "(1 0 0)", "(1 0 0)"], "change_in_formation_energy_meV": [-363, -171, 0, -11, -25], "mean_distance_from_B_to_its_1_nearest_Ga_Å": [2.103, 2.111, 2.119, 2.126, 2.134], "mean_distance_from_Ga_to_its_1_nearest_B_Å": [2.103, 2.111, 2.119, 2.126, 2.134]}, "(+1/0)_above_the_valence_band_eV": [-0.01, 0.131, 0.203, 0.119, 0.045], "notes": ["At -2%, (+1/0) lies in the valence band, so the charge +1 isn't stable in the gap there, though the supercell holds it."], "(0/-1)_above_the_valence_band_eV": [0.525, 0.496, 0.563, 0.53, 0.504]}, "uniaxial_stress_along_[1 1 0]_unless_another_is_named": {"strain_%": [-1.0, 0.0, 1.0], "stress_GPa": [-1.25, 0.0, 1.19], "volume_change_per_unit_strain": 0.56, "band_gap_eV": [1.27, 1.285, 1.2], "rise_of_the_valence_top_beyond_its_mean_slope_meV": [59, 0, 34], "what_spin–orbit_coupling_would_add_to_that_rise_meV": [-24, 0, -7], "charge_+1": {"direction": ["[1 -1 0]", null, "[1 0 1]"], "change_in_formation_energy_meV": [-11, 0, 22], "the_same_at_the_conduction_band_meV": [-26, 0, -63], "mean_distance_from_B_to_its_1_nearest_Ga_Å": [2.092, 2.092, 2.095], "mean_distance_from_Ga_to_its_1_nearest_B_Å": [2.092, 2.092, 2.095]}, "charge_0": {"direction": ["[1 -1 0]", null, "[1 0 -1]"], "change_in_formation_energy_meV": [-89, 0, 13], "mean_distance_from_B_to_its_1_nearest_Ga_Å": [2.104, 2.102, 2.103], "mean_distance_from_Ga_to_its_1_nearest_B_Å": [2.104, 2.102, 2.103]}, "charge_-1": {"direction": ["[1 -1 0]", null, "[0 1 1]"], "change_in_formation_energy_meV": [-160, 0, -8], "mean_distance_from_B_to_its_1_nearest_Ga_Å": [2.118, 2.119, 2.119], "mean_distance_from_Ga_to_its_1_nearest_B_Å": [2.118, 2.119, 2.119]}, "(+1/0)_above_the_valence_band_eV": [0.125, 0.203, 0.194], "(0/-1)_above_the_valence_band_eV": [0.492, 0.563, 0.542]}}, "run_times": ["HSE06 relaxation and search for lower states of the perfect supercell, in the DFT code (256 atoms): 90 s on one H200.", "HSE06 relaxation and search for lower states, in the DFT code, 4 runs (256 atoms): 102 to 186 s each on one H100.", "HSE06 relaxations and searches for lower states under strain of the perfect supercell, in the DFT code, 8 runs (256 atoms): 164 to 315 s each on one H200.", "HSE06 relaxations and searches for lower states under strain, in the DFT code, 3 runs (256 atoms): 786 to 829 s each on one H100.", "r²SCAN relaxation and search for lower states of the perfect supercell, in the DFT code (256 atoms): 281 s on 32 vCPUs (AMD EPYC).", "r²SCAN relaxation, in the DFT code (256 atoms): 488 s on 16 vCPUs (Intel Xeon 6975P-C).", "r²SCAN relaxation, in the DFT code (256 atoms): 407 s on 32 vCPUs (Intel Xeon 6975P-C).", "HSE06 relaxation, in the DFT code, 2 runs (256 atoms): 26 to 45 s each on one H100.", "DD-r²SCAN relaxation and search for lower states of the perfect supercell, in the DFT code (256 atoms): 122 s on one H200.", "DD-r²SCAN relaxation and search for lower states, in the DFT code, 3 runs (256 atoms): 133 to 167 s each on one H100.", "r²SCAN relaxation and search for lower states, in the DFT code, 3 runs (256 atoms): 1,075 to 1,675 s each on 32 vCPUs (AMD EPYC 9755)."]}